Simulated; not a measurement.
{"formula": "Sr8Rh3TiO16", "space_group": "I-42m", "property": "magnetic ground state among collinear orders", "method": {"name": "r²SCAN", "program": "dft", "known_error": "On oxides and halides that come out as metals without a U in our tests, it told rightly whether a magnet has a net moment or is an antiferromagnet in 25 of 44, and gave moments to 32 of 38 that have no magnetic order. Its competing phases and elements may have used any of our builds. Put on one zero, their energies agreed within 0.13 meV per atom in nine of ten, but about one magnetic run in fifty ended in another state."}, "notes": ["The moments are spins alone, and a site's is that within a sphere whose radius is about 0.4 of its atom's shortest bond. That holds only a third to three quarters of a 4d or 5d ion's spin.", "A label such as Rh1 counts that element's sites, in the structure's order.", "Without a U, r²SCAN can turn an insulating oxide or halide with moments into a metal.", "r²SCAN can give a metal moments that are too large, or that the real one lacks, and can choose the wrong order."], "caution": "Some of these results are doubtful; see the notes after them.", "structure": {"cell": {"a": 5.485, "c": 25.431}, "sites": [["Sr", "4e", 0, 0, 0.1761], ["Sr", "4e", 0, 0, 0.3243], ["Sr", "8h", 0, 0.5, 0.072], ["Rh", "2a", 0, 0, 0], ["Rh", "4d", 0, 0.5, 0.25], ["Ti", "2b", 0, 0, 0.5], ["O", "4e", 0, 0, 0.0792], ["O", "4e", 0, 0, 0.4215], ["O", "8h", 0, 0.5, 0.1691], ["O", "8i", 0.2057, 0.2057, 0.25], ["O", "8i", 0.2475, 0.2475, 0.5]], "relaxed_in": "r²SCAN", "starting_structure": "a guess, made by putting other elements into another crystal's structure, and relaxing or resizing it with learned potentials"}, "values": {"magnetic_order": "ferromagnetic", "kind_of_order_is_decided_in_this_method": false, "net_moment_μB_per_formula_unit": 3.0, "magnetisation_T": 0.091, "site_moments_μB": {"Rh1": 0.5, "Rh2": 0.51, "O1": 0.07, "O2": 0.03, "O4": 0.13, "O5": [0.08, 0.01]}, "spin_polarisation_at_fermi_level_percent": -100, "whole_band_gap_of_the_insulating_spin_eV": 0.94, "list_of_orders": [{"order": "parallel spins", "energy_meV_per_magnetic_atom": 0}, {"order": "spins opposed in none of the Rh2–Rh2 pairs at 3.87 Å, none at 3.89 Å and all of the Rh1–Rh2 pairs at 6.92 Å", "energy_meV_per_magnetic_atom": 1.7}, {"order": "spins opposed in none of the Rh2–Rh2 pairs at 3.87 Å, all at 3.89 Å and half of the Rh1–Rh2 pairs at 6.92 Å (0.4 μB on Rh)", "energy_meV_per_magnetic_atom": 28}]}, "ground_state": {"method": "r²SCAN", "program": "dft", "energy_above_hull_meV_per_atom": 0}, "notes_on_the_results": {"notes": ["By their coarse meshes of k-points, the list's energies can be several meV off.", "The polarisation is averaged over about 0.1 eV, and is negative since it favours the minority spin.", "The magnetic order is undecided, since the lowest states are too close to rank with confidence. One of them has opposed spins and no net moment, and the values are for another. The pairs that O bridges at over 140° are Rh–O–Rh at 3.88 Å (160°).", "This is the lowest state found from 24 collinear starts. The list's distances and energies, per Rh, are from rougher runs with fewer k-points, on one structure close to the final one. With the two compared states relaxed and with the full k-points, the best other state (spins opposed in none of the Rh2–Rh2 pairs at 3.87 Å, none at 3.89 Å and half of Rh1–Rh2 at 6.92 Å) lies 1.5 meV per Rh higher. The list leaves out further states, from +28 up.", "Parallel spins gain 9.2 meV per Rh on leaving the crystal's symmetry, under which the electrons share a degenerate level's orbitals equally. That comes from filling some of those orbitals rather than others, together with the distortion, and mostly from the filling if the atoms hardly move.", "A distortion to a lower symmetry strains the crystal by up to 0.3% and shifts atoms by up to 0.02 Å, which is averaged out in the structure that is given. Before that averaging, Rh1 has 6 O (2 at 1.94, 2 at 1.98 and 2 at 2.01 Å).", "It is a half-metal, with its gap in the majority spin.", "The ground state leaves out spin–orbit coupling, which is strong on Rh, and can change or remove the moments, and with them the order and any gap."]}}